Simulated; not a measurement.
{"subject": "Diffusion of Te along the Σ5 (210)[001] symmetric tilt boundary of Ag (fcc)", "series": ["Solutes and the host's own atoms diffusing along the Σ5 (210)[001] symmetric tilt boundary of Ag (fcc), in which the moving element changes", "Diffusion of Te along grain boundaries of Ag (fcc), in which the boundary changes", "Diffusion of Te along the Σ5 (210)[001] symmetric tilt boundary of metals, in which the host changes"], "method": "Plane-wave PAW r²SCAN, at a cutoff of 420 eV, with no spin–orbit coupling, zero-point energy, tunnelling or entropy. The periodic cell has 116 sites and one defect, 8.2 Å from its images. Its size is fixed, as are the atoms at its second boundary, 13.6 Å away. The perfect crystal's cell has 108 sites, and meshes that are about as dense. A learned potential proposed the defect's forms and the hops between them, some of several atoms at once, within about 4.5 Å of the boundary. An optimiser of ours then relaxed on r²SCAN's forces the forms that might be lowest, and the forms and saddles of the lowest routes, aiming at 0.03 eV/Å, on 5 k-points and with a Gaussian smearing of 0.25 eV. Those runs had no spin. It passed by those of the host's hops that the potential, corrected by the case's DFT results, put about 0.3 eV or more under their route's top. For some lesser hop it found only a path that stays under the route's top, and no saddle. Each relaxed hop was traced from end to end, in steps that move no atom by more than about 1 Å, so a short one may have no points but its ends and its top. No frequencies were calculated. Each energy is a single point on 27 k-points, with a search for lower electronic states, extrapolated from a smearing of 0.15 eV. There the program solves a few k-points and interpolates to the rest, and the search's trials take a coarser mesh. The other methods are such single points on r²SCAN's deciding structures, on 27 k-points, scaled to their own volume of Ag: PBEsol (330 eV, lengths × 0.9869) and RPBE (330 eV, lengths × 1.0255). Lengths, charges and moments are r²SCAN's. A route is a chain of hops that carries Te on without end, at least partly along the named direction, and its migration barrier is its highest point over that defect's lowest form. A guest and its vacancy or extra atom travel together, within about half the cell's width, so routes on which they part are left out. Each activation energy counts from the lowest state in its own cell, so where the boundary binds the mover it can have a higher one than the crystal and still carry more. An activation energy adds the cost of forming that defect from the lowest state of Te in the same cell, with the host's atoms taken from or given to the perfect crystal.", "known_errors": "In random cases without a gap, a second search, twice as hard and on another potential, changed the easiest direction's value by 0.03 eV on average (2% of the mean value), and by over 0.1 eV in 4 of 32, and the other direction's by 0.02 eV on average (1% of the mean value), and by over 0.1 eV in 3 of 32. In tests, mostly of metals' grain boundaries, a new search in a cell of about twice the area changed the easiest direction's value by 0.15 eV on average (8% of the mean value), and by over 0.1 eV in 7 of 12, and the other direction's by 0.13 eV on average (6% of the mean value), and by over 0.1 eV in 3 of 11. One ordered boundary or interface at 0 K isn't a real one, which is more disordered and has many routes.", "lab_check": "This sort missed its lab check, of activation energies in metals. Differences between guests in one metal were off by 0.41 eV, or 148% of their measured size. Differences between metals' self-diffusion were off by 0.50 eV, or 54% of their measured size. Most guests' measurements are of the triple product, which includes segregation, and were compared with the route's top over the guest in the perfect crystal. The median of three of our higher-energy boundaries stood for a polycrystal. Each was taken in its easiest direction, though a real polycrystal needs the harder ones too.", "clean_boundary": {"method": "r²SCAN", "crystal": "fcc", "sigma": 5, "disorientation_deg": 36.87, "energy_J_m2": 0.581, "excess_volume_A": 0.32, "work_of_separation_J_m2": 1.65, "roomiest_hole_radius_A": 2.2, "roomiest_hole_radius_in_the_bulk_A": 2.05, "repeat_in_coincidence_cells": 4, "found_by": "A search of 2,314 trials on interatomic potentials, ranked by the learned PET-MAD, varied the grains' slide, the boundary's number of atoms and its repeat, at the crystal's composition. r²SCAN relaxed the lowest candidates, and this is the lowest of those that ended soundly, or the simplest that ties with it. Another form lies within 3% of its energy."}, "doubts": ["Some of these results are doubtful; see the notes after them."], "in_the_perfect_crystal": [{"defect": "Te on a site", "searched": {"PET-MAD": {"starts": 5, "forms": 1}, "r²SCAN": {"forms": 1}}, "forms": [{"form": "A", "Te": {"neighbours_A": {"Ag": [2.98, 2.98, 2.98, 2.98, 2.98, 2.99, 2.99, 2.99, 2.99, 2.99, 2.99, 2.99]}, "next_atom_beyond_those_A": 4.13, "Voronoi_volume_A3": 18.8, "from_the_nearest_Ag_site_A": 0.0, "Bader_charge_e": -0.19}, "over_the_lowest_form_eV": {"r²SCAN": 0.0}}], "lowest_form_over_the_lowest_state_of_Te_here_eV": {"r²SCAN": 0.0, "PBEsol": 0.0, "RPBE": 0.0}}, {"defect": "Te in place of Ag, with one Ag vacancy", "searched": {"PET-MAD": {"starts": 20, "forms": 6, "paths": 9}, "r²SCAN": {"forms": 2, "paths": 2, "further_tops_looked_at": 2}}, "forms": [{"form": "A", "Te": {"neighbours_A": {"Ag": [2.89, 2.89, 2.89, 2.89, 2.98, 2.99, 3.07, 3.08, 3.08, 3.08, 3.13]}, "next_atom_beyond_those_A": 3.94, "Voronoi_volume_A3": 20.6, "from_the_nearest_Ag_site_A": 0.22, "Bader_charge_e": -0.2}, "emptiest_Ag_site_before_it_was_emptied": {"neighbours_A": {"Ag": [2.9, 2.9, 2.9, 2.9, 2.9, 2.9, 2.9, 2.9, 2.9, 2.9, 2.9, 2.9]}, "next_atom_beyond_those_A": 4.11, "Voronoi_volume_A3": 17.3}, "nearest_atom_to_that_site_now_A": 2.68, "Te_to_that_A": 2.68, "over_the_lowest_form_eV": {"r²SCAN": 0.0}}, {"form": "B", "Te": {"neighbours_A": {"Ag": [2.97, 2.98, 2.98, 2.98, 2.98, 2.98, 2.99, 2.99, 2.99, 2.99, 3.0, 3.01]}, "next_atom_beyond_those_A": 4.11, "Voronoi_volume_A3": 18.8, "from_the_nearest_Ag_site_A": 0.01, "Bader_charge_e": -0.19}, "emptiest_Ag_site_before_it_was_emptied": {"neighbours_A": {"Ag": [2.9, 2.9, 2.9, 2.9, 2.9, 2.9, 2.9, 2.9, 2.9, 2.9, 2.9, 2.9]}, "next_atom_beyond_those_A": 4.11, "Voronoi_volume_A3": 17.3}, "nearest_atom_to_that_site_now_A": 2.8, "Te_to_that_A": 5.02, "over_the_lowest_form_eV": {"r²SCAN": 0.32}}], "lowest_form_over_the_lowest_state_of_Te_here_eV": {"r²SCAN": 0.53, "PBEsol": 0.69, "RPBE": 0.41}, "main_hops": [{"hop": 1, "between_forms": ["A", "A"], "atoms_that_move_A": [["Te", 2.46]], "Te_at_the_top": {"neighbours_A": {"Ag": [2.75, 2.75, 2.75, 2.75, 3.2, 3.21, 3.21, 3.21]}, "next_atom_beyond_those_A": 3.82, "Voronoi_volume_A3": 23.0, "Bader_charge_e": -0.21}, "top_over_its_two_ends_eV": {"r²SCAN": [0.37, 0.37]}, "top_over_the_lowest_form_eV": {"r²SCAN": 0.37}}, {"hop": 2, "between_forms": ["A", "B"], "atoms_that_move_A": [["Ag", 2.77]], "Ag_at_the_top": {"neighbours_A": {"Ag": [2.68, 2.69, 2.69, 2.7]}, "next_atom_beyond_those_A": 3.07, "Voronoi_volume_A3": 21.9, "Bader_charge_e": 0.03}, "top_over_its_two_ends_eV": {"r²SCAN": [0.67, 0.35]}, "top_over_the_lowest_form_eV": {"r²SCAN": 0.67}}], "lowest_route_in_any_direction": {"hops_in_a_repeat": 7, "repeat_A": 2.9, "highest_hop": 2, "migration_barrier_eV": {"r²SCAN": 0.67, "PBEsol": 0.77, "RPBE": 0.57}}}, {"defect": "Te as an interstitial, or on a site beside an interstitial Ag atom", "not_calculated": "The learned potential put this defect's forms, and any routes that it found, over 1 eV above another's."}], "at_the_boundary": [{"defect": "Te on a site", "searched": {"PET-MAD": {"starts": 35, "forms": 20}, "r²SCAN": {"forms": 2}}, "forms": [{"form": "A", "Te": {"height_A": 0.68, "neighbours_A": {"Ag": [2.9, 2.9, 2.94, 2.95, 3.02, 3.03, 3.03, 3.03]}, "next_atom_beyond_those_A": 3.39, "Voronoi_volume_A3": 21.7, "from_the_nearest_Ag_site_A": 0.77, "Bader_charge_e": -0.23}, "host_atoms_well_off_their_sites": 2, "over_the_lowest_form_eV": {"r²SCAN": 0.0}}], "lowest_form_over_the_lowest_state_of_Te_here_eV": {"r²SCAN": 0.0, "PBEsol": 0.0, "RPBE": 0.0}}, {"defect": "Te in place of Ag, with one Ag vacancy", "searched": {"PET-MAD": {"starts": 292, "forms": 361, "paths": 1105}, "r²SCAN": {"forms": 49, "paths": 21, "further_tops_looked_at": 40}}, "forms": [{"form": "A", "Te": {"height_A": 0.34, "neighbours_A": {"Ag": [2.73, 2.86, 2.86, 2.92, 2.94, 2.97, 2.99, 2.99, 3.46, 3.49]}, "next_atom_beyond_those_A": 4.07, "Voronoi_volume_A3": 21.2, "from_the_nearest_Ag_site_A": 0.59, "Bader_charge_e": -0.23}, "emptiest_Ag_site_before_it_was_emptied": {"height_A": 0.56, "neighbours_A": {"Ag": [2.69, 2.73, 2.78, 2.78, 2.79, 2.79, 2.82, 2.86, 2.93, 2.93]}, "next_atom_beyond_those_A": 3.7, "Voronoi_volume_A3": 16.9}, "nearest_atom_to_that_site_now_A": 2.21, "Te_to_that_A": 2.21, "host_atoms_well_off_their_sites": 1, "over_the_lowest_form_eV": {"r²SCAN": 0.0}}, {"form": "B", "Te": {"height_A": 0.33, "neighbours_A": {"Ag": [2.73, 2.9, 2.91, 2.91, 2.98, 2.98, 2.99, 3.03]}, "next_atom_beyond_those_A": 3.58, "Voronoi_volume_A3": 21.8, "from_the_nearest_Ag_site_A": 0.24, "Bader_charge_e": -0.24}, "emptiest_Ag_site_before_it_was_emptied": {"height_A": 0.44, "neighbours_A": {"Ag": [2.7, 2.72, 2.78, 2.81, 2.85, 2.85, 2.85, 2.94, 3.01, 3.22, 3.32]}, "next_atom_beyond_those_A": 3.94, "Voronoi_volume_A3": 18.0}, "nearest_atom_to_that_site_now_A": 1.75, "Te_to_that_A": 2.7, "host_atoms_well_off_their_sites": 2, "over_the_lowest_form_eV": {"r²SCAN": 0.01}}, {"form": "C", "Te": {"height_A": 0.34, "neighbours_A": {"Ag": [2.74, 2.86, 2.86, 2.92, 2.93, 2.97, 2.98, 3.0, 3.46, 3.49]}, "next_atom_beyond_those_A": 4.08, "Voronoi_volume_A3": 21.2, "from_the_nearest_Ag_site_A": 1.67, "Bader_charge_e": -0.23}, "emptiest_Ag_site_before_it_was_emptied": {"height_A": 0.44, "neighbours_A": {"Ag": [2.7, 2.72, 2.78, 2.81, 2.85, 2.85, 2.85, 2.94, 3.01, 3.22, 3.32]}, "next_atom_beyond_those_A": 3.94, "Voronoi_volume_A3": 18.0}, "nearest_atom_to_that_site_now_A": 1.72, "Te_to_that_A": 1.72, "over_the_lowest_form_eV": {"r²SCAN": 0.02}}, {"form": "D", "Te": {"height_A": 0.36, "neighbours_A": {"Ag": [2.73, 2.86, 2.93, 2.93, 2.93, 2.95, 2.96, 2.99, 3.47, 3.48]}, "next_atom_beyond_those_A": 4.08, "Voronoi_volume_A3": 21.3, "from_the_nearest_Ag_site_A": 0.24, "Bader_charge_e": -0.24}, "emptiest_Ag_site_before_it_was_emptied": {"height_A": 0.44, "neighbours_A": {"Ag": [2.7, 2.72, 2.78, 2.81, 2.85, 2.85, 2.85, 2.94, 3.01, 3.22, 3.32]}, "next_atom_beyond_those_A": 3.94, "Voronoi_volume_A3": 18.0}, "nearest_atom_to_that_site_now_A": 1.75, "Te_to_that_A": 2.71, "host_atoms_well_off_their_sites": 1, "over_the_lowest_form_eV": {"r²SCAN": 0.03}}, {"form": "E", "Te": {"height_A": 2.09, "neighbours_A": {"Ag": [2.73, 2.9, 2.96, 2.96, 2.96, 2.97, 2.99, 3.0, 3.06, 3.39]}, "next_atom_beyond_those_A": 3.91, "Voronoi_volume_A3": 20.4, "from_the_nearest_Ag_site_A": 0.18, "Bader_charge_e": -0.26}, "emptiest_Ag_site_before_it_was_emptied": {"height_A": 0.56, "neighbours_A": {"Ag": [2.69, 2.73, 2.78, 2.78, 2.79, 2.79, 2.82, 2.86, 2.93, 2.93]}, "next_atom_beyond_those_A": 3.7, "Voronoi_volume_A3": 16.9}, "nearest_atom_to_that_site_now_A": 2.19, "Te_to_that_A": 2.64, "host_atoms_well_off_their_sites": 1, "over_the_lowest_form_eV": {"r²SCAN": 0.05}}, {"form": "F", "Te": {"height_A": 0.52, "neighbours_A": {"Ag": [2.78, 2.83, 2.84, 2.92, 3.0, 3.0, 3.04, 3.12]}, "next_atom_beyond_those_A": 3.51, "Voronoi_volume_A3": 22.6, "from_the_nearest_Ag_site_A": 1.49, "Bader_charge_e": -0.23}, "emptiest_Ag_site_before_it_was_emptied": {"height_A": 2.21, "neighbours_A": {"Ag": [2.82, 2.82, 2.84, 2.86, 2.88, 2.88, 2.9, 2.94, 2.94, 2.98, 3.22, 3.25]}, "next_atom_beyond_those_A": 3.98, "Voronoi_volume_A3": 17.9}, "nearest_atom_to_that_site_now_A": 2.08, "Te_to_that_A": 2.08, "host_atoms_well_off_their_sites": 2, "over_the_lowest_form_eV": {"r²SCAN": 0.21}}, {"form": "G", "Te": {"height_A": 0.04, "neighbours_A": {"Ag": [2.74, 2.8, 2.8, 2.83, 2.96, 2.98, 3.09, 3.11, 3.37]}, "next_atom_beyond_those_A": 3.51, "Voronoi_volume_A3": 20.6, "from_the_nearest_Ag_site_A": 0.98, "Bader_charge_e": -0.22}, "emptiest_Ag_site_before_it_was_emptied": {"height_A": 0.56, "neighbours_A": {"Ag": [2.69, 2.73, 2.78, 2.78, 2.79, 2.79, 2.82, 2.86, 2.93, 2.93]}, "next_atom_beyond_those_A": 3.7, "Voronoi_volume_A3": 16.9}, "nearest_atom_to_that_site_now_A": 1.86, "Te_to_that_A": 4.56, "host_atoms_well_off_their_sites": 2, "over_the_lowest_form_eV": {"r²SCAN": 0.24}}], "main_hops": [{"hop": 1, "between_forms": ["A", "C"], "atoms_that_move_A": [["Ag", 2.21], ["Te", 2.17], ["Ag", 1.38]], "Te_at_the_top": {"height_A": 0.3, "neighbours_A": {"Ag": [2.78, 2.82, 2.85, 2.86, 2.9, 3.07, 3.14, 3.17, 3.17, 3.32]}, "next_atom_beyond_those_A": 3.83, "Voronoi_volume_A3": 21.2, "Bader_charge_e": -0.24}, "top_over_its_two_ends_eV": {"r²SCAN": [0.39, 0.37]}, "top_over_the_lowest_form_eV": {"r²SCAN": 0.39}}, {"hop": 2, "between_forms": ["G", "one that isn't listed"], "atoms_that_move_A": [["Ag", 1.64], ["Ag", 1.48], ["Te", 0.99], ["Ag", 0.94]], "Te_at_the_top": {"height_A": 0.28, "neighbours_A": {"Ag": [2.81, 2.83, 2.83, 2.93, 2.94, 2.98, 2.99, 3.06, 3.07]}, "next_atom_beyond_those_A": 3.53, "Voronoi_volume_A3": 21.0, "Bader_charge_e": -0.22}, "top_over_the_lowest_form_eV": {"r²SCAN": 0.43}}, {"hop": 3, "between_forms": ["D", "one that isn't listed"], "atoms_that_move_A": [["Ag", 2.82], ["Ag", 2.39]], "Ag_at_the_top": {"height_A": 0.94, "neighbours_A": {"Ag": [2.62, 2.65, 2.78, 2.83, 2.85, 2.96, 3.21, 3.27], "Te": [2.81]}, "next_atom_beyond_those_A": 3.57, "Voronoi_volume_A3": 19.6, "Bader_charge_e": 0.02}, "top_over_the_lowest_form_eV": {"r²SCAN": 0.46}}, {"hop": 4, "between_forms": ["G", "B"], "atoms_that_move_A": [["Ag", 2.99], ["Ag", 2.71], ["Te", 0.87]], "Te_at_the_top": {"height_A": 0.36, "neighbours_A": {"Ag": [2.76, 2.81, 2.82, 2.88, 2.92, 2.97, 3.06, 3.21, 3.32, 3.56]}, "next_atom_beyond_those_A": 4.01, "Voronoi_volume_A3": 21.5, "Bader_charge_e": -0.24}, "top_over_its_two_ends_eV": {"r²SCAN": [0.25, 0.47]}, "top_over_the_lowest_form_eV": {"r²SCAN": 0.48}}, {"hop": 5, "between_forms": ["one that isn't listed", "one that isn't listed"], "atoms_that_move_A": [["Ag", 1.89]], "Ag_at_the_top": {"height_A": 0.03, "neighbours_A": {"Ag": [2.71, 2.72, 2.73, 2.74, 2.78, 2.81]}, "next_atom_beyond_those_A": 3.1, "Voronoi_volume_A3": 19.6, "Bader_charge_e": -0.01}, "top_over_the_lowest_form_eV": {"r²SCAN": 0.53}}, {"hop": 6, "between_forms": ["one that isn't listed", "one that isn't listed"], "atoms_that_move_A": [["Ag", 2.03], ["Ag", 1.14], ["Ag", 0.88]], "Ag_at_the_top": {"height_A": 0.06, "neighbours_A": {"Ag": [2.67, 2.69, 2.75, 2.77, 2.8, 2.84, 2.99, 3.07, 3.23]}, "next_atom_beyond_those_A": 3.66, "Voronoi_volume_A3": 19.0, "Bader_charge_e": -0.03}, "top_over_the_lowest_form_eV": {"r²SCAN": 0.54}}, {"hop": 7, "between_forms": ["D", "F"], "atoms_that_move_A": [["Ag", 2.51], ["Te", 1.44]], "Te_at_the_top": {"height_A": 0.46, "neighbours_A": {"Ag": [2.73, 2.77, 2.79, 2.9, 2.95, 3.01, 3.11, 3.34, 3.36]}, "next_atom_beyond_those_A": 3.74, "Voronoi_volume_A3": 21.4, "Bader_charge_e": -0.24}, "top_over_its_two_ends_eV": {"r²SCAN": [0.55, 0.37]}, "top_over_the_lowest_form_eV": {"r²SCAN": 0.58}}], "lowest_route_along_[001]": {"highest_hop": 4, "migration_barrier_eV": {"r²SCAN": 0.48, "PBEsol": 0.57, "RPBE": 0.41}}, "lowest_route_along_[1-20]": {"highest_hop": 7, "migration_barrier_eV": {"r²SCAN": 0.58, "PBEsol": 0.69, "RPBE": 0.5}}}, {"defect": "Te as an interstitial, or on a site beside an interstitial Ag atom", "searched": {"PET-MAD": {"starts": 256, "forms": 169, "paths": 1980}, "r²SCAN": {"forms": 41, "paths": 37, "further_tops_looked_at": 54}}, "forms": [{"form": "A", "Te": {"height_A": 2.13, "neighbours_A": {"Ag": [2.99, 3.01, 3.05, 3.06, 3.08, 3.17, 3.2, 3.29, 3.43, 3.45, 3.48, 3.64, 3.66, 3.68]}, "next_atom_beyond_those_A": 3.89, "Voronoi_volume_A3": 23.4, "from_the_nearest_Ag_site_A": 0.95, "Bader_charge_e": -0.28}, "Ag_atom_farthest_off_a_site": {"height_A": 0.97, "neighbours_A": {"Ag": [2.6, 2.7, 2.75, 2.79, 2.79, 2.82, 2.85, 2.86, 2.98, 3.01]}, "next_atom_beyond_those_A": 3.8, "Voronoi_volume_A3": 17.1, "from_the_nearest_Ag_site_A": 2.11}, "Te_to_that_A": 5.1, "host_atoms_well_off_their_sites": 8, "over_the_lowest_form_eV": {"r²SCAN": 0.0}}, {"form": "B", "Te": {"height_A": 0.82, "neighbours_A": {"Ag": [2.9, 2.91, 2.98, 2.98, 3.0, 3.01, 3.27, 3.31, 3.33, 3.34, 3.35, 3.63]}, "next_atom_beyond_those_A": 3.71, "Voronoi_volume_A3": 22.1, "from_the_nearest_Ag_site_A": 0.83, "Bader_charge_e": -0.21}, "Ag_atom_farthest_off_a_site": {"height_A": 0.91, "neighbours_A": {"Ag": [2.63, 2.69, 2.72, 2.75, 2.8, 2.82, 2.85, 2.88], "Te": [3.01]}, "next_atom_beyond_those_A": 3.64, "Voronoi_volume_A3": 17.3, "from_the_nearest_Ag_site_A": 2.03}, "Te_to_that_A": 3.01, "host_atoms_well_off_their_sites": 5, "over_the_lowest_form_eV": {"r²SCAN": 0.28}}, {"form": "C", "Te": {"height_A": 0.95, "neighbours_A": {"Ag": [2.65, 2.79, 2.79, 2.82, 2.9, 2.93, 3.04, 3.09, 3.15]}, "next_atom_beyond_those_A": 3.53, "Voronoi_volume_A3": 19.4, "from_the_nearest_Ag_site_A": 1.06, "Bader_charge_e": -0.2}, "Ag_atom_farthest_off_a_site": {"height_A": 0.61, "neighbours_A": {"Ag": [2.78, 2.79, 2.83, 2.85, 2.89, 2.9, 2.96, 3.01, 3.07, 3.16, 3.22], "Te": [2.82]}, "next_atom_beyond_those_A": 3.96, "Voronoi_volume_A3": 17.8, "from_the_nearest_Ag_site_A": 1.84}, "Te_to_that_A": 2.82, "host_atoms_well_off_their_sites": 6, "over_the_lowest_form_eV": {"r²SCAN": 0.44}}, {"form": "D", "Te": {"height_A": 0.95, "neighbours_A": {"Ag": [2.66, 2.78, 2.79, 2.83, 2.9, 2.92, 3.04, 3.11, 3.13]}, "next_atom_beyond_those_A": 3.55, "Voronoi_volume_A3": 19.4, "from_the_nearest_Ag_site_A": 0.88, "Bader_charge_e": -0.2}, "Ag_atom_farthest_off_a_site": {"height_A": 0.91, "neighbours_A": {"Ag": [2.61, 2.65, 2.8, 2.8, 2.8, 2.83, 2.86, 2.91, 2.96, 2.97]}, "next_atom_beyond_those_A": 3.62, "Voronoi_volume_A3": 17.0, "from_the_nearest_Ag_site_A": 2.17}, "Te_to_that_A": 4.67, "host_atoms_well_off_their_sites": 5, "over_the_lowest_form_eV": {"r²SCAN": 0.44}}, {"form": "E", "Te": {"height_A": 0.01, "neighbours_A": {"Ag": [2.77, 2.77, 2.79, 2.8, 2.91, 2.92, 2.97, 3.01, 3.24]}, "next_atom_beyond_those_A": 3.73, "Voronoi_volume_A3": 20.0, "from_the_nearest_Ag_site_A": 1.16, "Bader_charge_e": -0.19}, "Ag_atom_farthest_off_a_site": {"height_A": 0.9, "neighbours_A": {"Ag": [2.64, 2.69, 2.69, 2.71, 2.8, 2.85, 2.92, 2.97, 3.14], "Te": [2.91]}, "next_atom_beyond_those_A": 3.64, "Voronoi_volume_A3": 17.2, "from_the_nearest_Ag_site_A": 1.44}, "Te_to_that_A": 2.91, "host_atoms_well_off_their_sites": 5, "over_the_lowest_form_eV": {"r²SCAN": 0.52}}, {"form": "F", "Te": {"height_A": 0.79, "neighbours_A": {"Ag": [2.71, 2.74, 2.77, 2.8, 2.81, 2.98, 3.06, 3.08, 3.14, 3.31, 3.4]}, "next_atom_beyond_those_A": 3.66, "Voronoi_volume_A3": 18.9, "from_the_nearest_Ag_site_A": 0.33, "Bader_charge_e": -0.16}, "Ag_atom_farthest_off_a_site": {"height_A": 0.71, "neighbours_A": {"Ag": [2.69, 2.7, 2.74, 2.75, 2.78, 2.86, 2.88, 2.95, 3.02, 3.16, 3.28]}, "next_atom_beyond_those_A": 3.66, "Voronoi_volume_A3": 17.5, "from_the_nearest_Ag_site_A": 1.73}, "Te_to_that_A": 3.66, "host_atoms_well_off_their_sites": 3, "over_the_lowest_form_eV": {"r²SCAN": 0.78}}], "main_hops": [{"hop": 1, "between_forms": ["one that isn't listed", "one that isn't listed"], "atoms_that_move_A": [["Ag", 2.35], ["Te", 2.05]], "Te_at_the_top": {"height_A": 0.97, "neighbours_A": {"Ag": [2.66, 2.72, 2.77, 2.83, 2.89, 2.93, 3.22, 3.35]}, "next_atom_beyond_those_A": 3.46, "Voronoi_volume_A3": 20.6, "Bader_charge_e": -0.19}, "top_over_the_lowest_form_eV": {"r²SCAN": 0.63}}, {"hop": 2, "between_forms": ["one that isn't listed", "one that isn't listed"], "atoms_that_move_A": [["Ag", 2.58], ["Te", 2.4], ["Ag", 0.82]], "Te_at_the_top": {"height_A": 0.98, "neighbours_A": {"Ag": [2.66, 2.73, 2.82, 2.83, 2.88, 2.97, 3.0, 3.1]}, "next_atom_beyond_those_A": 3.5, "Voronoi_volume_A3": 20.0, "Bader_charge_e": -0.19}, "top_over_the_lowest_form_eV": {"r²SCAN": 0.65}}, {"hop": 3, "between_forms": ["B", "C"], "atoms_that_move_A": [["Te", 2.56], ["Ag", 2.28]], "Te_at_the_top": {"height_A": 0.95, "neighbours_A": {"Ag": [2.76, 2.76, 2.77, 2.8, 2.87, 2.88]}, "next_atom_beyond_those_A": 3.24, "Voronoi_volume_A3": 21.0, "Bader_charge_e": -0.2}, "top_over_its_two_ends_eV": {"r²SCAN": [0.39, 0.23]}, "top_over_the_lowest_form_eV": {"r²SCAN": 0.66}}, {"hop": 4, "between_forms": ["D", "C"], "atoms_that_move_A": [["Ag", 2.67], ["Ag", 2.66], ["Ag", 0.99]], "Ag_at_the_top": {"height_A": 0.52, "neighbours_A": {"Ag": [2.7, 2.7, 2.77, 2.77, 2.81, 2.9, 2.91, 3.07, 3.19]}, "next_atom_beyond_those_A": 3.48, "Voronoi_volume_A3": 19.2, "Bader_charge_e": -0.01}, "top_over_its_two_ends_eV": {"r²SCAN": [0.31, 0.31]}, "top_over_the_lowest_form_eV": {"r²SCAN": 0.75}}, {"hop": 5, "between_forms": ["one that isn't listed", "one that isn't listed"], "atoms_that_move_A": [["Ag", 2.52], ["Ag", 1.79], ["Te", 1.49], ["Ag", 0.84]], "Te_at_the_top": {"height_A": 0.25, "neighbours_A": {"Ag": [2.82, 2.88, 2.89, 2.95, 2.95, 3.01, 3.07, 3.26, 3.26, 3.31, 3.54, 3.55]}, "next_atom_beyond_those_A": 3.58, "Voronoi_volume_A3": 20.9, "Bader_charge_e": -0.21}, "top_over_the_lowest_form_eV": {"r²SCAN": 0.78}}, {"hop": 6, "between_forms": ["one that isn't listed", "one that isn't listed"], "atoms_that_move_A": [["Ag", 2.66], ["Ag", 2.62]], "Ag_at_the_top": {"height_A": 0.58, "neighbours_A": {"Ag": [2.68, 2.73, 2.77, 2.78, 2.78, 2.78, 2.88, 3.01, 3.05, 3.06]}, "next_atom_beyond_those_A": 3.79, "Voronoi_volume_A3": 17.7, "Bader_charge_e": -0.04}, "top_over_the_lowest_form_eV": {"r²SCAN": 0.8}}, {"hop": 7, "between_forms": ["E", "one that isn't listed"], "atoms_that_move_A": [["Ag", 1.95], ["Te", 1.61], ["Ag", 1.36], ["Ag", 1.34], ["Ag", 0.98], ["Ag", 0.89]], "Te_at_the_top": {"height_A": 0.8, "neighbours_A": {"Ag": [2.68, 2.7, 2.76, 2.82, 2.83, 2.86, 2.99, 3.12, 3.19, 3.34]}, "next_atom_beyond_those_A": 3.75, "Voronoi_volume_A3": 19.0, "Bader_charge_e": -0.15}, "top_over_the_lowest_form_eV": {"r²SCAN": 0.8}}, {"hop": 8, "between_forms": ["E", "F"], "atoms_that_move_A": [["Ag", 2.33], ["Ag", 2.18], ["Ag", 1.22], ["Te", 1.14]], "Te_at_the_top": {"height_A": 0.16, "neighbours_A": {"Ag": [2.74, 2.76, 2.76, 2.83, 2.83, 2.9, 3.05, 3.09, 3.23]}, "next_atom_beyond_those_A": 3.46, "Voronoi_volume_A3": 19.4, "Bader_charge_e": -0.18}, "top_over_its_two_ends_eV": {"r²SCAN": [0.36, 0.1]}, "top_over_the_lowest_form_eV": {"r²SCAN": 0.88}}], "lowest_route_along_[001]": {"hops_in_a_repeat": 16, "repeat_A": {"[001]": 8.21, "[1-20]": 0.0}, "highest_hop": 8, "migration_barrier_eV": {"r²SCAN": 0.88, "PBEsol": 1.03, "RPBE": 0.65}}, "lowest_route_along_[1-20]": {"highest_hop": 4, "migration_barrier_eV": {"r²SCAN": 0.75, "PBEsol": 0.86, "RPBE": 0.54}}}], "result": {"in the perfect crystal": {"carried_in_r²SCAN_by": "Te in place of Ag, with one Ag vacancy", "activation_energy_eV": {"r²SCAN": 1.19, "PBEsol": 1.45, "RPBE": 0.99}}, "along [001]": {"carried_in_r²SCAN_by": "Te in place of Ag, with one Ag vacancy", "activation_energy_eV": {"r²SCAN": 0.66, "PBEsol": 0.77, "RPBE": 0.5}}, "along [1-20]": {"carried_in_r²SCAN_by": "Te in place of Ag, with one Ag vacancy", "activation_energy_eV": {"r²SCAN": 0.76, "PBEsol": 0.89, "RPBE": 0.59}}, "segregation_energy_eV_negative_if_bound": {"r²SCAN": -0.62, "PBEsol": -0.64, "RPBE": -0.47}, "easiest_top_over_the_lowest_state_in_the_perfect_crystal_eV": {"r²SCAN": 0.04, "PBEsol": 0.12, "RPBE": 0.04}, "easiest_direction_less_the_perfect_crystal_eV": {"r²SCAN": -0.53, "PBEsol": -0.69, "RPBE": -0.48}, "agreement": "The methods agree on the sign. In r²SCAN, PBEsol and RPBE the activation energy is lower along the boundary. They span 0.21 eV, or 30% of the largest.", "with_the_segregation_energy_counted": {"about": "That difference plus the segregation energy is the change in the activation energy of the flux of Te, while it's dilute and in equilibrium with the perfect crystal. A strongly bound one soon fills its sites, and then gains less.", "easiest_direction_less_the_perfect_crystal_eV": {"r²SCAN": -1.15, "PBEsol": -1.33, "RPBE": -0.95}, "agreement": "The methods agree on the sign. In r²SCAN, PBEsol and RPBE that flux has a lower activation energy along the boundary. They span 0.38 eV, or 29% of the largest."}, "log10_rates": {"about": "The common logarithm of (kT/h) exp(−E/kT), per second, with that activation energy as E. The prefactor is assumed, and entropies and correlation are left out, so it may be off by a few powers of ten.", "at_100_C": {"easiest direction": {"r²SCAN": 4.0, "PBEsol": 2.5, "RPBE": 6.1, "spread": 3.6}, "perfect crystal": {"r²SCAN": -3.2, "PBEsol": -6.7, "RPBE": -0.5, "spread": 6.2}}, "at_400_C": {"easiest direction": {"r²SCAN": 8.2, "PBEsol": 7.4, "RPBE": 9.4, "spread": 2.0}, "perfect crystal": {"r²SCAN": 4.2, "PBEsol": 2.3, "RPBE": 5.7, "spread": 3.4}}}}, "structures": {"of": "Te in place of Ag, with one Ag vacancy, at the boundary, relaxed in r²SCAN", "cell_A": [[8.2101, 0.0, 0.0], [0.0, 9.1792, 0.0], [0.0, 0.0, 27.2499]], "boundary_at_z_A": 13.62, "symbols": "Ag Ag Ag Ag Ag Ag Ag Ag Ag Ag Ag Ag Ag Ag Ag Ag Ag Ag Ag Ag Ag Ag Ag Ag Ag Ag Ag Ag Ag Ag Ag Ag Ag Ag Ag Ag Ag Ag Ag Ag Ag Ag Ag Ag Ag Ag Ag Ag Ag Ag Ag Ag Ag Ag Ag Ag Ag Ag Ag Ag Ag Ag Ag Ag Ag Ag Ag Ag Ag Ag Ag Ag Ag Ag Ag Ag Ag Ag Ag Ag Ag Ag Ag Ag Ag Ag Ag Ag Ag Ag Ag Ag Ag Ag Ag Ag Ag Ag Ag Ag Ag Ag Ag Ag Ag Ag Ag Ag Ag Ag Ag Ag Ag Ag Te", "lowest_form_A": [[0.47, 8.31, 0.43], [5.67, 8.31, 0.44], [3.07, 3.77, 0.56], [7.18, 5.92, 0.77], [3.08, 6.4, 1.29], [1.12, 1.72, 1.3], [5.04, 1.73, 1.3], [5.04, 6.32, 25.95], [1.12, 6.31, 25.95], [3.08, 1.81, 25.96], [7.18, 1.33, 26.48], [3.07, 8.36, 26.69], [5.67, 3.72, 26.81], [0.47, 3.72, 26.82], [3.08, 9.07, 2.21], [5.16, 4.55, 2.24], [0.99, 4.56, 2.24], [7.18, 0.1, 2.46], [0.97, 7.29, 3.07], [7.18, 2.77, 3.08], [5.19, 7.29, 3.08], [3.08, 2.69, 3.18], [7.18, 5.48, 4.01], [3.07, 5.47, 4.02], [1.07, 0.86, 4.11], [5.08, 0.86, 4.1], [5.14, 3.61, 4.98], [3.08, 8.17, 4.97], [1.01, 3.61, 4.98], [7.18, 8.18, 5.04], [1.03, 6.35, 5.87], [5.13, 6.35, 5.86], [7.18, 1.76, 5.88], [3.08, 1.75, 5.94], [3.08, 4.5, 6.78], [7.18, 4.51, 6.79], [1.04, 9.08, 6.85], [5.11, 9.07, 6.84], [5.12, 2.64, 7.74], [3.08, 7.23, 7.73], [1.02, 2.64, 7.74], [7.18, 7.24, 7.75], [1.04, 5.39, 8.62], [5.11, 5.39, 8.62], [7.18, 0.79, 8.62], [3.08, 0.79, 8.72], [3.07, 3.56, 9.54], [7.18, 3.53, 9.53], [5.07, 8.11, 9.62], [1.08, 8.11, 9.61], [5.15, 1.68, 10.52], [3.07, 6.3, 10.54], [1.0, 1.68, 10.51], [7.18, 6.28, 10.42], [1.04, 4.47, 11.36], [7.18, -0.24, 11.26], [3.07, -0.12, 11.58], [5.1, 4.46, 11.36], [3.06, 2.66, 12.24], [7.18, 2.72, 12.33], [5.01, 7.22, 12.5], [1.13, 7.22, 12.52], [5.58, 0.69, 13.24], [3.07, 5.21, 13.23], [8.79, 0.69, 13.24], [3.08, 0.97, 14.3], [7.19, 4.71, 15.92], [1.13, 3.08, 14.7], [5.03, 3.08, 14.7], [7.19, 7.88, 14.73], [3.09, 7.47, 14.82], [5.14, 0.18, 15.94], [3.09, 4.78, 15.91], [1.02, 9.36, 15.94], [7.19, 1.99, 16.6], [1.0, 6.58, 16.65], [3.08, 2.04, 16.81], [5.17, 6.58, 16.65], [1.02, 3.8, 17.63], [5.15, 3.8, 17.63], [7.19, 8.39, 17.65], [3.08, 8.38, 17.64], [3.08, 5.64, 18.57], [5.14, 1.05, 18.62], [7.19, 5.64, 18.58], [1.02, 1.05, 18.62], [7.19, 2.85, 19.47], [3.08, 2.88, 19.52], [1.03, 7.45, 19.48], [5.14, 7.45, 19.48], [5.14, 4.68, 20.4], [1.03, 4.68, 20.4], [7.19, 0.09, 20.43], [3.08, 0.09, 20.43], [3.08, 6.51, 21.31], [5.14, 1.92, 21.38], [7.18, 6.51, 21.35], [1.03, 1.92, 21.37], [7.19, 3.72, 22.21], [3.08, 3.72, 22.28], [1.02, 8.33, 22.26], [5.14, 8.33, 22.26], [5.09, 5.56, 23.14], [1.07, 5.56, 23.14], [3.08, 0.98, 23.21], [7.18, 0.98, 23.24], [3.08, 7.36, 24.07], [5.19, 2.77, 24.17], [7.19, 7.44, 24.16], [0.97, 2.77, 24.17], [7.18, 4.75, 24.81], [1.0, 9.2, 25.01], [5.15, 9.19, 25.02], [3.08, 4.51, 25.05], [7.16, 5.41, 13.28]], "top_of_the_easiest_route_A": [[0.47, 8.31, 0.43], [5.67, 8.31, 0.44], [3.07, 3.77, 0.56], [7.18, 5.92, 0.77], [3.08, 6.4, 1.29], [1.12, 1.72, 1.3], [5.04, 1.73, 1.3], [5.04, 6.32, 25.95], [1.12, 6.31, 25.95], [3.08, 1.81, 25.96], [7.18, 1.33, 26.48], [3.07, 8.36, 26.69], [5.67, 3.72, 26.81], [0.47, 3.72, 26.82], [3.07, 9.07, 2.2], [5.16, 4.55, 2.22], [0.99, 4.56, 2.22], [7.18, 0.09, 2.45], [0.96, 7.28, 3.06], [7.18, 2.77, 3.07], [5.18, 7.28, 3.07], [3.06, 2.69, 3.17], [7.17, 5.48, 3.99], [3.07, 5.46, 4.01], [1.06, 0.85, 4.09], [5.07, 0.85, 4.09], [5.12, 3.6, 4.94], [3.06, 8.16, 4.97], [1.0, 3.6, 4.95], [7.17, 8.16, 5.03], [1.01, 6.34, 5.85], [5.1, 6.34, 5.86], [7.17, 1.74, 5.86], [3.05, 1.74, 5.9], [3.06, 4.49, 6.76], [7.16, 4.5, 6.74], [1.0, 9.05, 6.84], [5.11, 9.05, 6.82], [5.11, 2.62, 7.67], [3.05, 7.2, 7.74], [1.0, 2.63, 7.69], [7.15, 7.2, 7.76], [1.0, 5.38, 8.57], [5.09, 5.37, 8.63], [7.14, 0.76, 8.65], [3.06, 0.74, 8.62], [3.08, 3.51, 9.5], [7.13, 3.55, 9.42], [5.09, 8.07, 9.61], [0.96, 8.07, 9.6], [5.06, 1.7, 10.41], [3.06, 6.26, 10.52], [1.04, 1.62, 10.4], [7.13, 6.24, 10.54], [1.04, 4.38, 11.2], [7.09, -0.22, 11.43], [2.96, -0.23, 11.38], [5.07, 4.42, 11.44], [2.97, 2.62, 12.38], [7.23, 2.61, 12.0], [5.12, 7.0, 12.6], [0.93, 7.27, 12.43], [2.96, 7.69, 14.72], [7.53, 5.16, 13.2], [0.89, 0.77, 13.19], [5.09, 4.67, 14.32], [1.15, 3.17, 14.63], [6.65, 2.38, 14.56], [7.32, 7.6, 14.69], [2.69, 5.3, 13.2], [5.22, 0.21, 15.97], [2.95, 4.87, 15.93], [7.35, 4.78, 15.94], [1.0, 9.48, 15.87], [7.29, 1.98, 17.07], [1.03, 6.71, 16.67], [3.09, 2.06, 16.61], [5.17, 6.59, 16.56], [1.09, 3.82, 17.71], [5.14, 3.82, 17.53], [7.21, 8.38, 17.66], [3.11, 8.42, 17.59], [3.13, 5.69, 18.58], [5.11, 1.08, 18.63], [7.21, 5.65, 18.6], [1.14, 1.04, 18.66], [7.21, 2.91, 19.61], [3.13, 2.9, 19.5], [1.06, 7.46, 19.5], [5.16, 7.47, 19.47], [5.15, 4.7, 20.39], [1.07, 4.71, 20.43], [7.21, 0.12, 20.42], [3.12, 0.09, 20.46], [3.11, 6.53, 21.32], [5.15, 1.94, 21.39], [7.2, 6.52, 21.35], [1.07, 1.94, 21.39], [7.2, 3.76, 22.26], [3.1, 3.74, 22.28], [1.03, 8.35, 22.26], [5.17, 8.35, 22.26], [5.11, 5.58, 23.15], [1.08, 5.58, 23.16], [3.09, 0.99, 23.22], [7.2, 1.0, 23.24], [3.09, 7.37, 24.07], [5.2, 2.78, 24.18], [7.2, 7.45, 24.17], [0.98, 2.79, 24.18], [7.19, 4.78, 24.84], [1.01, 9.21, 25.02], [5.16, 9.2, 25.02], [3.09, 4.52, 25.05], [4.9, 0.61, 13.26]]}, "notes_on_the_results": {"doubts": ["For Te in place of Ag, with one Ag vacancy, at the boundary: at its highest point in either direction the two sides have sheared by 0.4 Å, which one defect couldn't do to a wide boundary, so that barrier may depend on the cell's width.", "For Te in place of Ag, with one Ag vacancy, at the boundary: its highest hop along [001] moves 3 atoms at once, by 6.6 Å in all, in a cell only 8.2 Å wide, so its barrier may depend on that width.", "For Te as an interstitial, or on a site beside an interstitial Ag atom, at the boundary: in this narrow cell it can travel through its periodic image, by a closed row of displaced atoms or by leaving a part of itself behind, which is no lone defect's route. Such forms, and the hops whose proposed paths do so, were set aside. ", "For Te as an interstitial, or on a site beside an interstitial Ag atom, at the boundary: at its highest point along [001] the two sides have sheared by 0.4 Å, which one defect couldn't do to a wide boundary, so that barrier may depend on the cell's width.", "For Te as an interstitial, or on a site beside an interstitial Ag atom, at the boundary: its highest hop along [001] moves 4 atoms at once, by 6.9 Å in all, in a cell only 8.2 Å wide, so its barrier may depend on that width.", "For Te as an interstitial, or on a site beside an interstitial Ag atom, at the boundary: its highest hop along [1-20] moves 3 atoms at once, by 6.3 Å in all, in a cell only 8.2 Å wide, so its barrier may depend on that width."]}, "run_times": ["search for forms and paths on the learned potential PET-MAD, 39 runs (107 to 117 atoms): 2 to 2,452 s each on 8 vCPUs (AMD EPYC, Intel Xeon).", "search for forms and paths on the learned potential PET-MAD, 3 runs (115 to 117 atoms): 1,768 to 5,978 s each on 16 vCPUs (AMD EPYC).", "r²SCAN relaxations of forms, paths and saddles in the DFT code, 220 runs (107 to 117 atoms): 102 to 6,908 s each on 8 vCPUs (AMD EPYC, AMD EPYC 9755, Intel Xeon).", "r²SCAN single point, with a search for lower electronic states, in the DFT code, 19 runs (107 to 117 atoms): 33 to 44 s each on one H200.", "PBEsol stresses of the perfect crystal, for its lattice, in the DFT code (1 atoms): 7 s on 16 vCPUs (AMD EPYC).", "PBEsol single point, with a search for lower electronic states, in the DFT code, 3 runs (116 to 117 atoms): 24 to 25 s each on one H100.", "RPBE stresses of the perfect crystal, for its lattice, in the DFT code (1 atoms): 5 s on 16 vCPUs (AMD EPYC).", "RPBE single point, with a search for lower electronic states, in the DFT code, 4 runs (108 to 117 atoms): 14 to 22 s each on one H100.", "PBEsol single point, with a search for lower electronic states, in the DFT code, 10 runs (107 to 117 atoms): 18 to 22 s each on one H200.", "RPBE single point, with a search for lower electronic states, in the DFT code, 9 runs (107 to 117 atoms): 11 to 34 s each on one H200.", "r²SCAN single point, with a search for lower electronic states, in the DFT code, 15 runs (107 to 117 atoms): 35 to 47 s each on one H100.", "r²SCAN single point, with a search for lower electronic states, in the DFT code, 2 runs (108 to 116 atoms): 186 to 473 s each on 16 vCPUs (AMD EPYC).", "PBEsol single point, with a search for lower electronic states, in the DFT code, 2 runs (108 to 116 atoms): 62 to 226 s each on 16 vCPUs (AMD EPYC).", "RPBE single point, with a search for lower electronic states, in the DFT code, 2 runs (108 to 116 atoms): 65 to 240 s each on 16 vCPUs (AMD EPYC)."]}